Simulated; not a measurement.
{"film": "amorphous In–Ga–Zn oxide (In:Ga:Zn = 1:3:6)", "defect": "one H in an oxygen vacancy", "series": "Single H atoms in oxygen vacancies in amorphous In–Ga–Zn oxide (In:Ga:Zn = 1:3:6), from site to site", "method": "Plane-wave PAW DFT in our DFT code, at the one k-point (¼, ¼, ¼) and at the film's own fixed lattice. r²SCAN found the structures, with the middle of a smooth cutoff at 330 eV in the searches and then at 540 eV. HSE06, DD-PBE0 and HISS are single points at those structures, at 510 eV. DD-PBE0 has 1/ε∞ = 0.288 of exact exchange, by the film's calculated ε∞, and HISS is a double range-separated hybrid. An even number of electrons was relaxed without spin, and then tested for a lower magnetic state in r²SCAN, but in the hybrids only at saddles with a narrow gap. \"HSE06, relaxed\" is no single point, but has each structure converged again in HSE06. At each charge DFT relaxed starting structures about the site, and for a full shell that stayed there a learned potential proposed more. The lowest form at the site was taken, which needn't be the lowest in the cell. Where hops were searched, it then settled, step by step, into any lower minimum that it reaches with its electrons kept, either over less than 0.2 eV or, if that minimum is no hop away, by a way no higher than its lowest hop. Values are for the settled form unless they say otherwise. Only forms with the H on metal were searched, and a hydroxyl beside trapped electrons may lie lower. Further electrons count as the defect's if a metal within 4.2 Å of the H has a good share of them, so their trap may be a new bond beside it. Some starts at −1 moved metals or an O by 1 to 3 Å to make room for one, and how fast such a form arises is unknown. The learned potential followed up only the first round of those starts, and only where that gave a new or lower form. A hop moves an O or H by over 1.5 Å to another site, or changes what an H is bonded to. It keeps any trapped electrons at every minimum and saddle on its way, and in r²SCAN has a barrier back of at least 0.15 eV. Its barrier is r²SCAN's highest saddle over the start, with no zero-point energy or correction for images. Where it has several, those within 0.1 eV of that one were tested too, and some lower ones, as where its prefactor is large. Its rate adds the waiting time over any of them that lengthens the wait by a quarter or more in some method. An untested one may still be the slowest. A rate is along that one way, and counts no time in any minimum but the start. A hop's end may fall further. A single hop may be undone, so these aren't the activation energies of diffusion. Climbing-image nudged elastic bands (NEBs) ran towards the likeliest neighbouring minima. A saddle was sought at each hump, and any that converged was relaxed down both sides, until saddles, or NEBs with no hump, joined the two ends, or a few rounds had run. The lowest hops found are given, with each sort of end in turn. Rates are from harmonic transition-state theory with quantum modes and no thermal expansion, times Skodje and Truhlar's tunnelling factor for a parabolic barrier. A prefactor is one saddle's rate divided by exp(−barrier/kT), so it includes the zero-point energy, which the barrier leaves out. Every method's rate has r²SCAN's prefactor, in which any other mode within 15 cm⁻¹ of zero counts as 15. The modes are the whole cell's, at the lower cutoff. Structures and charges are r²SCAN's. In, Ga and Zn count as bonded to O within 2.65, 2.35 and 2.5 Å, and to H within 2.45, 2.2 and 2.25. A bond to O is broken or made if it passes that by 0.15 Å on both sides. Coordinates are in Å from the O, the vacant site, the H or the middle of two H.", "film's_making": "The film is modelled by 8 cubic, periodic and stoichiometric cells of 154 atoms, with no surface and no hydrogen of their own. A learned potential cooled each from a melt, at 10 K/ps from 1,900 to 700 K, at no pressure. r²SCAN relaxed the cells to zero pressure, though a cube keeps a shear stress of about 1 GPa, and aged them: it put a vacancy (neutral, and +2) or a proton at each O, or a hydride beside each metal atom, relaxed, undid that and relaxed again, and kept any form that was over 0.04 eV lower with no O–O or metal–metal bond. A wider search can still find lower ones. A sputtered or ALD film isn't made so, and its structure may differ.", "known_errors": "At 34 sites r²SCAN's search was repeated with twice the effort and another seed. Of their 50 lowest barriers, 37 stayed within 0.05 eV. The rest moved by a median of 24%, and three several-fold, mostly as the defect began in another form. At the full cutoff and with opposite finite differences, 12 hops' r²SCAN prefactors moved by 0.08 of a decade (root mean square; 20%), but the harmonic approximation itself wasn't tested. Converged again in cells eight times as large, in r²SCAN at the lower cutoff, 61 barriers moved by 0.10 eV (root mean square; 12% of their mean), and most where the defect rearranges the film widely. Nine more had saddles whose filled level lay over r²SCAN's conduction edge or within 0.3 eV of it, and at least four of those ionised. Even with their electrons kept at the defect, the nine fell by 25% on average (17% in HSE06 at those structures), and two by over 75%. At the same structures, 31 r²SCAN barriers differed in VASP by 0.05 eV (root mean square; 6%). Against the RPA at the same structures, 36 barriers of defects with H were on average 12% lower in r²SCAN, and 7 to 8% in HSE06 and DD-PBE0, while HISS's scattered by 12%. For 24 of bare vacancies, the root mean square difference was 5% in HSE06 and DD-PBE0, 10% in r²SCAN and 14% in HISS.", "lab_check": "We found no measured barrier or rate that is known to be this defect's, so these values are unchecked. Models of films' anneals and transistors' drift that were built on like calculations have missed their tests against measurements.", "cell": {"atoms": "In7 Ga21 Zn42 O84", "side_Å": 12.48, "film's_density_g/cm³": 5.44}, "site": "cell 8, site 132 (GaZn3), an O that was chosen at random, apart from its cell's others", "charges": [{"charge": "+1", "start": {"vacant_O_site_in_the_perfect_film": {"its_metals_(and_how_many_O_each_has)": "Ga at 1.87 Å (4 O), Zn at 1.97 Å (4 O), Zn at 2.05 Å (4 O), Zn at 2.05 Å (4 O)", "Bader_charge_e": -1.31, "electron's_potential_energy_over_the_mean_at_O_eV": -0.29}, "hydrogen_is": "H on metal", "hydrogen": [{"nearest_O_Å": 2.632, "its_metals": "Zn at 1.69 Å (3 O), Zn at 1.69 Å (3 O)", "Bader_charge_e": -0.44}]}, "search": "36 relaxations at neighbouring places, 27 NEBs and 33 saddles", "ionising": "It can give electrons to the conduction band, as it becomes a hydroxyl. In r²SCAN the lowest such way found has its top 2.54 eV over the start. That is only an upper bound, and has no rate, since the band lies well over its true edge at this k-point.", "hops": [{"hop": "from H on metal to a hydroxyl", "saddles_on_the_way": 2, "H_moves_Å": [2.19], "film's_change": {"furthest_move": "Zn by 0.71 Å", "move_over_0.5_Å": "1 Zn and 1 O", "bonds_broken": "1 Zn–O"}, "saddle": {"its_unstable_mode_moves_most": "H", "hydrogen": [{"nearest_O_Å": 1.454, "its_metals": "Zn at 1.78 Å (3 O), Zn at 1.91 Å (3 O)", "Bader_charge_e": -0.04}], "atoms_within_3.5_Å_of_the_moving_H_xyz": "H 0.00 0.00 0.00; O -0.33 0.84 -1.14; Zn 1.48 0.13 0.99; Zn -0.80 -1.20 1.25; Zn -1.80 -0.27 -1.65; O -2.49 -0.96 0.00; Zn 0.92 0.22 -2.55; O -0.32 -1.47 -2.44; Zn -0.60 2.67 -0.89; O 2.54 -0.22 -1.53; O 0.79 1.00 2.70; Zn -0.13 -2.82 -1.11; O -0.74 -3.21 0.70; O 2.91 1.56 0.70; O -1.31 3.11 0.88", "imaginary_wavenumber_cm⁻¹": 1146}, "end": {"hydrogen_is": "a hydroxyl", "hydrogen": [{"nearest_O_Å": 0.988, "next_O_Å": 2.75, "between_those_O_Å": 2.64, "nearest_O's_metals": "Zn at 1.92 Å (4 O), Zn at 1.97 Å (4 O), Zn at 2.11 Å (5 O)", "Bader_charge_e": 0.51}], "trapped_electrons": {"of_the_highest_filled_level": "Zn with 3 O has 20% (and gains 0.58 e), Zn with 3 O has 18% (and gains 0.44 e)", "closest_of_those_metals": "Zn–Zn at 2.51 Å, against 3.18 in the perfect film"}}, "end_over_the_start_eV": {"r²SCAN": 0.47, "HSE06": 0.46, "DD-PBE0": 0.49, "HISS": 0.65, "HSE06, relaxed": 0.45}, "barrier_eV": {"r²SCAN": 1.14, "HSE06": 1.23, "DD-PBE0": 1.28, "HISS": 1.47, "HSE06, relaxed": 1.22}, "barrier's_range_across_methods": {"eV": 0.33, "percent_of_their_mean": 26}, "zero-point_change_eV": -0.08, "rates": {"100 °C": {"prefactor_THz": 150.0, "log10_of_the_rate_per_second": {"r²SCAN": -1.3, "HSE06": -2.4, "DD-PBE0": -3.2, "HISS": -5.7, "HSE06, relaxed": -2.4}, "range_in_decades": 4.4, "H's_rate_over_D's": 3.3}, "250 °C": {"prefactor_THz": 55.0, "log10_of_the_rate_per_second": {"r²SCAN": 2.7, "HSE06": 1.9, "DD-PBE0": 1.4, "HISS": -0.4, "HSE06, relaxed": 1.9}, "range_in_decades": 3.1, "H's_rate_over_D's": 2.1}, "400 °C": {"prefactor_THz": 38.0, "log10_of_the_rate_per_second": {"r²SCAN": 5.0, "HSE06": 4.4, "DD-PBE0": 4.0, "HISS": 2.6, "HSE06, relaxed": 4.4}, "range_in_decades": 2.4, "H's_rate_over_D's": 1.8}}}, {"hop": "from H on metal to a hydroxyl", "saddles_on_the_way": 2, "H_moves_Å": [3.56], "film's_change": {"furthest_move": "Ga by 1.34 Å", "move_over_0.5_Å": "1 Ga, 2 Zn, 5 O and 1 In", "bonds_broken": "1 Ga–O and 5 Zn–O", "bonds_made": "3 Zn–O"}, "saddle": {"its_unstable_mode_moves_most": "H", "hydrogen": [{"nearest_O_Å": 1.481, "its_metals": "Zn at 1.74 Å (3 O), Ga at 2.03 Å (3 O)", "Bader_charge_e": -0.06}], "atoms_within_3.5_Å_of_the_moving_H_xyz": "H 0.00 0.00 0.00; O -0.28 1.18 0.86; Zn 0.48 0.21 -1.66; Ga 1.13 -1.67 0.17; Ga 0.97 0.65 2.06; O 1.89 -0.92 1.67; O -1.97 -1.36 1.28; Zn -2.27 -1.65 -0.51; O 2.10 1.56 -1.30; O -0.94 0.72 -2.88; Zn -2.89 0.20 1.63; O 0.41 -3.21 0.89; In -0.77 3.26 0.51; O 2.52 -2.09 -0.97", "imaginary_wavenumber_cm⁻¹": 1210}, "end": {"hydrogen_is": "a hydroxyl", "hydrogen": [{"nearest_O_Å": 0.979, "next_O_Å": 1.95, "between_those_O_Å": 2.85, "nearest_O's_metals": "Ga at 1.85 Å (4 O), In at 2.24 Å (5 O)", "Bader_charge_e": 0.6}], "trapped_electrons": {"of_the_highest_filled_level": "Zn with 3 O has 14% (and gains 0.54 e), Ga with 3 O has 12% (and gains 0.56 e)", "closest_of_those_metals": "Zn–Ga at 2.54 Å, against 3.20 in the perfect film"}}, "end_over_the_start_eV": {"r²SCAN": 0.36, "HSE06": 0.3, "DD-PBE0": 0.33, "HISS": 0.39, "HSE06, relaxed": 0.29}, "barrier_eV": {"r²SCAN": 1.82, "HSE06": 1.87, "DD-PBE0": 1.93, "HISS": 2.06, "HSE06, relaxed": 1.86}, "barrier's_range_across_methods": {"eV": 0.24, "percent_of_their_mean": 12}, "zero-point_change_eV": -0.07, "rates": {"100 °C": {"prefactor_THz": 1300.0, "log10_of_the_rate_per_second": {"r²SCAN": -9.5, "HSE06": -10.2, "DD-PBE0": -11.0, "HISS": -12.7, "HSE06, relaxed": -10.1}, "range_in_decades": 3.2, "H's_rate_over_D's": 3.5}, "250 °C": {"prefactor_THz": 480.0, "log10_of_the_rate_per_second": {"r²SCAN": -2.9, "HSE06": -3.4, "DD-PBE0": -3.9, "HISS": -5.2, "HSE06, relaxed": -3.3}, "range_in_decades": 2.3, "H's_rate_over_D's": 2.1}, "400 °C": {"prefactor_THz": 340.0, "log10_of_the_rate_per_second": {"r²SCAN": 0.9, "HSE06": 0.5, "DD-PBE0": 0.1, "HISS": -0.9, "HSE06, relaxed": 0.6}, "range_in_decades": 1.8, "H's_rate_over_D's": 1.8}}}, {"hop": "H moves among the metals", "saddles_on_the_way": 1, "H_moves_Å": [3.57], "film's_change": {"furthest_move": "O by 0.70 Å", "move_over_0.5_Å": "1 O and 1 Zn", "bonds_broken": "1 Zn–O", "bonds_made": "1 Ga–O and 1 Zn–O"}, "saddle": {"its_unstable_mode_moves_most": "H", "hydrogen": [{"nearest_O_Å": 2.262, "its_metals": "Zn at 1.62 Å (4 O), Zn at 1.65 Å (3 O), Zn at 2.18 Å (3 O)", "Bader_charge_e": -0.44}], "atoms_within_3.5_Å_of_the_moving_H_xyz": "H 0.00 0.00 0.00; Zn 1.05 -1.17 -0.41; Zn -0.59 1.44 -0.55; Zn -0.36 0.02 2.15; O -1.63 1.09 1.14; O 0.35 -1.72 1.54; O 1.40 0.06 -2.03; O 1.02 2.45 -0.22; O -0.50 -2.57 -0.89; Ga -1.19 -2.51 0.81; Ga -3.12 0.22 0.54; O -2.75 -1.61 0.39; Zn -0.02 -0.65 -3.15; O -1.48 1.99 -2.26; Zn 2.13 1.89 -1.82; O 2.91 -1.71 -0.81", "imaginary_wavenumber_cm⁻¹": 394}, "end": {"hydrogen_is": "H on metal", "hydrogen": [{"nearest_O_Å": 2.426, "its_metals": "Zn at 1.61 Å (3 O), Zn at 1.94 Å (4 O)", "Bader_charge_e": -0.43}]}, "end_over_the_start_eV": {"r²SCAN": 1.53, "HSE06": 1.57, "DD-PBE0": 1.61, "HISS": 1.77, "HSE06, relaxed": 1.57}, "barrier_eV": {"r²SCAN": 1.85, "HSE06": 1.89, "DD-PBE0": 1.93, "HISS": 2.07, "HSE06, relaxed": 1.89}, "barrier's_range_across_methods": {"eV": 0.21, "percent_of_their_mean": 11}, "zero-point_change_eV": 0.0, "rates": {"100 °C": {"prefactor_THz": 1.5, "log10_of_the_rate_per_second": {"r²SCAN": -12.8, "HSE06": -13.3, "DD-PBE0": -13.9, "HISS": -15.7, "HSE06, relaxed": -13.4}, "range_in_decades": 2.9, "H's_rate_over_D's": 1.2}, "250 °C": {"prefactor_THz": 1.5, "log10_of_the_rate_per_second": {"r²SCAN": -5.6, "HSE06": -6.0, "DD-PBE0": -6.4, "HISS": -7.7, "HSE06, relaxed": -6.0}, "range_in_decades": 2.1, "H's_rate_over_D's": 1.2}, "400 °C": {"prefactor_THz": 1.6, "log10_of_the_rate_per_second": {"r²SCAN": -1.7, "HSE06": -1.9, "DD-PBE0": -2.2, "HISS": -3.3, "HSE06, relaxed": -2.0}, "range_in_decades": 1.6, "H's_rate_over_D's": 1.3}}}]}], "note_on_the_runs": "A run of rough relaxations has up to four, with the time of all and the steps of the longest.", "run_times": ["rough r²SCAN relaxations of a search, in our DFT code, 9 runs (154 atoms): 201 to 447 s each on 8 vCPUs (AMD EPYC, Intel Xeon).", "rough r²SCAN bands, with their saddles and descents, in our DFT code, 27 runs (154 atoms): 120 to 1,377 s each on 8 vCPUs (AMD EPYC, Intel Xeon).", "r²SCAN saddle search and single point, in our DFT code, 4 runs (154 atoms): 221 to 674 s each on 8 vCPUs (AMD EPYC, Intel Xeon).", "single points in HSE06, DD-PBE0, HISS, with the search for lower states, in our DFT code, 4 runs (154 atoms): 1,270 to 1,454 s each on 16 vCPUs (Intel Xeon).", "HSE06 saddle search and single point, in our DFT code, 3 runs (154 atoms): 600 to 1,347 s each on 16 vCPUs (AMD EPYC, Intel Xeon).", "r²SCAN relaxation and single point, in our DFT code, 3 runs (154 atoms): 232 to 577 s each on 8 vCPUs (Intel Xeon).", "HSE06 relaxation and single point, in our DFT code, 3 runs (154 atoms): 462 to 948 s each on 16 vCPUs (Intel Xeon).", "the whole cell's rough r²SCAN force constants, by finite differences, in our DFT code, 4 runs (154 atoms): 9,054 to 19,423 s each on 4 vCPUs (AMD EPYC, Intel Xeon).", "single points in HSE06, DD-PBE0, HISS, with the search for lower states, in our DFT code, 2 runs (154 atoms): 42 to 50 s each on one H100."]}